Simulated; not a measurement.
{"material": "P4/mmm NbIr(100) on C2/c ZrMo₂O₈(001)", "family": "metals on semiconductors and insulators", "design": {"substrate": "ZrMo2O8", "film": "NbIr", "fit": 1}, "method": "One abrupt interface between two stoichiometric slabs in vacuum, at 0 K, with the film strained to the substrate. Indices are on the axes of each space group's standard setting. Each crystal was relaxed beforehand in r²SCAN+rVV10 in VASP. The learned potential PET-MAD ranked its faces and endings, and with D3 chose the arrangement, and but for magnetic metals and some other magnets set the film's thinning and inner displacements and each slab's far face, which DFT holds as they are. r²SCAN+rVV10 in our DFT code (PAW, 480 eV, dipole correction) relaxed up to 6 Å on each side of the interface, and the same atoms of each slab alone, for up to three pairs of endings. The values are those of the pair with the highest work of separation less the cost of its two cuts, which is the potential's less what the bare slabs gain in DFT. Band edges are those of the unstrained bulk crystals in HSE06, plus any spin–orbit shift from r²SCAN in VASP, lined up by the atoms' potentials in each slab's middle, and followed to the interface along any field there.", "check_against_measurements": {"summary": "The barriers were compared with published measurements on 249 pairs, whatever face was measured and with a pair's two barriers related by its measured gap, and were 0.45 eV off for electrons and 0.53 for holes (root mean square), with the largest misses on wide gaps. Their differences between two substrates under one metal beat predicting none, though for electrons only narrowly without the gaps of over 5 eV, but those between two metals on one substrate didn't: they were 0.44 eV off against 0.38, though 70% of those measured at 0.2 eV or more had the right sign. The works were compared with those of 62 pairs, mostly from liquid drops on ceramics or glass and then raised by 28% (the median by which the solid metals' calculated surface energies exceed their liquids' measured surface tensions), and were 0.76 J/m² too high on average, most of all on nitrides, SiC and diamond, and their differences were worse than predicting none (1.04 against 0.54 J/m²). The dipole is unchecked. Where two metals' barriers were calculated to differ by 0.65 eV or more, the measured difference was typically a third of that, so a ranking of metals is the calculation's, and may not hold in real contacts. The 25 electron barriers that were calculated at 0.6 eV or less, with 1.5 eV or more for holes, were 0.5 eV too low on average. About a fifth of the library was added after this comparison: most of its magnets, ordered alloys and semimetals, every crystal of over 24 atoms, and those with Pr, Nd or a noble gas. Eleven electron barriers with those metals, seven of them Cr's, were then 0.77 eV off, or 0.43 without Cr on BN, which was 2.2 eV too low. Three more were stopped unfinished.", "properties": {"electron barrier": {"bar": "missed, with an error in a change of substrate of 0.63 eV, against a bar of 0.40 and 1.31 for predicting no change", "least_change_taken_as_resolved": "0.65 eV"}, "hole barrier": {"bar": "missed, with an error in a change of substrate of 0.80 eV, against a bar of 0.40 and 1.71 for predicting no change", "least_change_taken_as_resolved": "0.8 eV"}}, "failed": {"a barrier's change between two metals on one substrate": "an error of 0.44 eV, against a bar of 0.40 and 0.38 for predicting no change", "work of separation": "an error in a change of 1.04 J/m², against a bar of 0.45 and 0.54 for predicting no change"}}, "known_limit": "Against measurements of liquid metals on crystals with a gap, this method's works of separation did worse than predicting no change. They are those of ideal, clean faces, and can be many times the measured ones, above all on diamond, SiC and nitrides.", "warnings": ["Nothing tests how far the two crystals would react in time, or whether this interface could be grown. Other faces, endings or oxygen contents can give very different values."], "caution": "Some of these results are doubtful; see the notes after them.", "substrate": {"formula": "ZrMo2O8", "space_group": "C2/c", "lattice_lengths_A": [11.479, 7.852, 7.46], "face": "(001)", "cells_in_the_ending": 1, "outer_planes_before_relaxing": "O₂, O₂ at 0.8 Å, ZrMo₂ at 1.2 Å, O₂ at 1.6 Å", "on_the_relaxed_bare_face": "each element's outermost atom lies at a depth of 0.0 Å for O, 1.2 Å for Zr and 1.3 Å for Mo", "hse06_gap_eV": 4.33, "r2scan_rvv10_gap_without_spin_orbit_coupling_eV": 3.3, "spin_orbit_coupling_included": true, "bare_ionisation_energy_eV": 9.1, "bare_electron_affinity_eV": 4.77}, "film": {"formula": "NbIr", "space_group": "P4/mmm", "lattice_lengths_A": [2.853, 2.853, 3.857], "face": "(100)", "cells_in_the_ending": 1, "outer_planes_before_relaxing": "Nb, Ir at 1.4 Å, Nb at 2.9 Å", "on_the_relaxed_bare_face": "each element's outermost atom lies at a depth of 0.0 Å for Nb and 1.3 Å for Ir", "note": "The lattice lengths are the unstrained crystal's, and the bare levels the strained film's.", "bare_work_function_eV": 3.84}, "fit": "4 cells of NbIr(100) on 1 of ZrMo₂O₈(001), with [02-1] along [1-10], in 45.1 Å² and 106 atoms; the film is strained by +1.8% and +0.6% in the plane and −1.0% along its normal", "values": {"electron_barrier_eV": 0.35, "hole_barrier_eV": 3.98, "work_of_separation_J_per_m2": 2.89, "shortest_distance_across_A": 1.98, "interface_dipole_eV": -1.28}, "standard_errors": {"electron_barrier_eV": 0.2, "hole_barrier_eV": 0.2, "interface_dipole_eV": 0.2}, "definitions": {"electron_barrier_eV": "The substrate's conduction edge less the Fermi level.", "hole_barrier_eV": "The Fermi level less the substrate's valence edge.", "work_of_separation_J_per_m2": "The energy to part the interface into two relaxed slabs, with the film still strained.", "shortest_distance_across_A": "The shortest distance between an atom of the substrate and one of the film.", "interface_dipole_eV": "How far joining raises the film's levels against the substrate's, from where a common vacuum level puts them.", "standard_errors": "Rough allowances for tied endings, a field in a slab, charge in r²SCAN's bands or a semimetal's gap on the k-mesh. They aren't statistical, and leave out the method's own error."}, "search": ["the learned potential PET-MAD, with D3's dispersion, relaxed 32 placings of 2 pairs of endings, and has a work of separation of 3.30 J/m² for this one", "ZrMo₂O₈ ends, before relaxing and in one cell of its face, in O₂, O₂ at 0.8 Å, ZrMo₂ at 1.2 Å, O₂ at 1.6 Å", "NbIr ends, before relaxing and in one cell of its face, in Nb, Ir at 1.4 Å, Nb at 2.9 Å", "NbIr's (100) is (110) on the fcc-like axes that are often used for it"], "other_endings": [], "bonding": "shortest distance across 1.98 Å (Nb–O, the film's atom first); contacts within 1.17 times their covalent radii and 0.7 Å of both atoms' shortest: Nb–O 17.8 per nm² at 1.98–2.21 Å, Nb–Mo 2.2 per nm² at 2.62 Å", "structure": {"cell_A": [[6.954, 0.0, 0.0], [2.52, 6.481, 0.0], [0.0, 0.0, 46.08]], "symbols": "O O O O Mo Zr Mo O O O O O O O O Mo Zr Mo O O O O O O O O Mo Zr Mo O O O O O O O O Mo Zr Mo O O O O O O O O Mo Zr Mo O O O O O O O O Mo Zr Mo O O O O Ir Nb Ir Nb Ir Nb Ir Nb Ir Nb Ir Nb Ir Nb Ir Nb Ir Nb Ir Nb Ir Nb Ir Nb Ir Nb Ir Nb Ir Nb Ir Nb Ir Nb Ir Nb Ir Nb Ir Nb", "substrate_atoms": 66, "positions_from_the_learned_potential_A": [[4.47, 0.0, 6.99], [7.08, 1.48, 7.16], [5.86, 3.84, 7.95], [8.52, 4.08, 7.78], [5.73, 6.42, 8.24], [8.94, 6.14, 8.23], [7.24, 2.9, 8.26], [4.04, 5.75, 7.96], [2.8, 1.54, 8.62], [7.09, 5.94, 9.43], [6.6, 1.32, 9.48], [7.4, 3.37, 10.21], [2.42, 5.29, 10.25], [3.98, 3.04, 10.85], [5.2, 5.46, 11.04], [6.64, 1.82, 11.37], [7.31, 5.13, 11.4], [3.69, 4.6, 11.41], [5.27, 0.74, 11.67], [0.99, 0.94, 11.97], [6.47, 3.33, 12.46], [2.0, 4.55, 12.57], [4.19, 4.44, 13.35], [6.68, 5.66, 13.46], [2.69, 1.52, 14.01], [5.38, 1.75, 14.28], [2.48, 4.36, 14.49], [5.84, 3.8, 14.53], [4.01, 0.65, 14.58], [7.92, 3.49, 14.79], [9.11, 5.92, 15.06], [3.81, 3.69, 15.61], [5.85, 5.58, 15.72], [4.01, 1.17, 16.5], [6.05, 3.05, 16.61], [0.75, 0.83, 17.16], [1.94, 3.25, 17.43], [5.84, 6.09, 17.64], [4.02, 2.94, 17.69], [7.38, 2.38, 17.74], [4.48, 4.99, 17.94], [7.17, 5.22, 18.22], [3.18, 1.09, 18.77], [5.67, 2.3, 18.88], [0.9, 2.19, 19.65], [3.39, 3.41, 19.77], [8.88, 5.79, 20.23], [4.61, 5.96, 20.66], [6.13, 2.16, 20.75], [2.56, 1.51, 20.81], [3.21, 4.89, 20.85], [4.64, 1.27, 21.16], [5.89, 3.69, 21.41], [7.44, 1.43, 21.9], [2.5, 3.3, 21.98], [3.1, 5.4, 22.82], [2.75, 0.86, 23.07], [6.51, 4.84, 24.6], [5.56, 1.04, 24.38], [2.71, 3.76, 23.85], [0.61, 0.81, 23.86], [3.86, 0.12, 24.37], [1.2, 2.71, 24.45], [4.19, 3.22, 24.57], [2.03, 5.02, 25.1], [4.31, 6.3, 25.22], [2.8, 2.98, 39.09], [2.87, 5.41, 37.95], [2.8, 2.98, 36.4], [2.87, 5.41, 35.0], [2.79, 2.98, 33.57], [2.87, 5.41, 32.16], [2.81, 2.98, 30.73], [2.94, 5.47, 29.46], [2.81, 3.07, 27.89], [3.08, 5.49, 26.74], [7.38, 1.36, 39.09], [7.45, 3.79, 37.95], [7.38, 1.36, 36.4], [7.45, 3.79, 35.0], [7.38, 1.36, 33.57], [7.46, 3.79, 32.16], [7.35, 1.41, 30.71], [7.53, 3.82, 29.32], [7.3, 1.53, 27.78], [7.47, 3.91, 26.23], [7.53, 6.22, 39.09], [5.08, 2.17, 37.95], [7.53, 6.22, 36.4], [5.08, 2.17, 35.0], [7.53, 6.22, 33.57], [5.09, 2.17, 32.16], [7.54, 6.23, 30.73], [5.02, 2.13, 29.26], [7.6, 6.21, 27.88], [5.1, 2.17, 26.19], [5.16, 4.6, 39.09], [2.71, 0.55, 37.95], [5.16, 4.6, 36.4], [2.72, 0.55, 35.0], [5.16, 4.6, 33.57], [2.72, 0.55, 32.16], [5.2, 4.55, 30.73], [2.69, 0.52, 29.41], [5.31, 4.48, 27.85], [2.91, 0.73, 26.72]], "relaxed_positions_A": [[4.47, 0.0, 6.99], [7.08, 1.48, 7.16], [5.86, 3.84, 7.95], [8.52, 4.08, 7.78], [5.73, 6.42, 8.24], [8.94, 6.14, 8.23], [7.24, 2.9, 8.26], [4.04, 5.75, 7.96], [2.8, 1.54, 8.62], [7.09, 5.94, 9.43], [6.6, 1.32, 9.48], [7.4, 3.37, 10.21], [2.42, 5.29, 10.25], [3.98, 3.04, 10.85], [5.2, 5.46, 11.04], [6.64, 1.82, 11.37], [7.31, 5.13, 11.4], [3.69, 4.6, 11.41], [5.27, 0.74, 11.67], [0.99, 0.94, 11.97], [6.47, 3.33, 12.46], [2.0, 4.55, 12.57], [4.19, 4.44, 13.35], [6.68, 5.66, 13.46], [2.69, 1.52, 14.01], [5.38, 1.75, 14.28], [2.48, 4.36, 14.49], [5.84, 3.8, 14.53], [4.01, 0.65, 14.58], [7.92, 3.49, 14.79], [9.11, 5.92, 15.06], [3.81, 3.69, 15.61], [5.85, 5.58, 15.72], [4.01, 1.17, 16.5], [6.05, 3.05, 16.61], [0.75, 0.83, 17.16], [1.94, 3.25, 17.43], [5.84, 6.09, 17.64], [4.02, 2.94, 17.69], [7.38, 2.38, 17.74], [4.48, 4.99, 17.94], [7.17, 5.22, 18.22], [3.18, 1.09, 18.77], [5.67, 2.3, 18.88], [0.9, 2.19, 19.65], [3.39, 3.41, 19.77], [8.83, 5.77, 20.24], [4.56, 5.99, 20.63], [6.13, 2.18, 20.77], [2.56, 1.53, 20.87], [3.17, 4.89, 20.86], [4.63, 1.29, 21.17], [5.86, 3.73, 21.39], [7.42, 1.47, 21.92], [2.5, 3.32, 22.0], [3.07, 5.43, 22.79], [2.72, 0.85, 23.0], [6.7, 4.85, 24.45], [5.54, 1.07, 24.28], [2.8, 3.81, 23.87], [0.62, 0.84, 23.89], [3.87, 0.1, 24.32], [1.24, 2.72, 24.41], [4.35, 3.32, 24.46], [2.12, 5.12, 25.11], [4.43, 6.33, 25.17], [2.87, 2.99, 39.02], [2.94, 5.42, 37.89], [2.87, 2.99, 36.34], [2.94, 5.42, 34.94], [2.87, 2.99, 33.51], [2.94, 5.42, 32.1], [2.87, 2.98, 30.68], [3.0, 5.47, 29.43], [2.88, 3.08, 27.81], [3.19, 5.52, 26.73], [7.45, 1.37, 39.02], [7.52, 3.8, 37.89], [7.45, 1.37, 36.34], [7.52, 3.8, 34.94], [7.45, 1.37, 33.51], [7.53, 3.8, 32.1], [7.42, 1.41, 30.66], [7.6, 3.83, 29.32], [7.32, 1.58, 27.72], [7.59, 3.91, 26.17], [7.6, 6.23, 39.02], [5.15, 2.18, 37.89], [7.6, 6.23, 36.34], [5.16, 2.18, 34.94], [7.6, 6.23, 33.51], [5.16, 2.18, 32.1], [7.6, 6.23, 30.68], [5.06, 2.12, 29.28], [7.66, 6.22, 27.83], [5.15, 2.19, 26.11], [5.24, 4.61, 39.02], [2.79, 0.56, 37.89], [5.24, 4.61, 36.34], [2.79, 0.56, 34.94], [5.23, 4.61, 33.51], [2.79, 0.56, 32.1], [5.26, 4.57, 30.68], [2.74, 0.52, 29.38], [5.42, 4.41, 27.79], [3.0, 0.74, 26.71]], "largest_force_eV_per_A": 0.047}, "notes_on_the_results": {"warnings": ["The Fermi level has reached r²SCAN's own conduction band, whose carriers hold it back, so the barriers are less sure. The edges are read just behind the relaxed atoms."]}, "run_times": ["structure search with the learned potential PET-MAD and D3 (106 atoms): 249 s on 16 vCPUs (AMD EPYC).", "r²SCAN+rVV10 potentials and edges of a bulk crystal in our DFT code (22 atoms): 9 s on 16 vCPUs (AMD EPYC).", "HSE06 band edges of a bulk crystal in our DFT code (22 atoms): 20 s on 60 vCPUs (AMD EPYC).", "r²SCAN+rVV10 relaxation of a slab in our DFT code, 3 runs (40 to 106 atoms): 134 to 700 s each on 16 vCPUs (Intel Xeon).", "r²SCAN+rVV10 single point of a slab in our DFT code, 3 runs (40 to 106 atoms): 54 to 428 s each on 16 vCPUs (Intel Xeon)."]}